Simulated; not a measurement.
{"material": "P4/mmm TiAl(101) on Fm-3m CaO(100)", "family": "metals on semiconductors and insulators", "design": {"substrate": "CaO", "film": "TiAl", "fit": 1}, "method": "One abrupt interface between two stoichiometric slabs in vacuum, at 0 K, with the film strained to the substrate. Indices are on the axes of each space group's standard setting. Each crystal was relaxed beforehand in r²SCAN+rVV10 in VASP. The learned potential PET-MAD ranked its faces and endings, and with D3 chose the arrangement, and but for magnetic metals and some other magnets set the film's thinning and inner displacements and each slab's far face, which DFT holds as they are. r²SCAN+rVV10 in our DFT code (PAW, 480 eV, dipole correction) relaxed up to 6 Å on each side of the interface, and the same atoms of each slab alone, for up to three pairs of endings. The values are those of the pair with the highest work of separation less the cost of its two cuts, which is the potential's less what the bare slabs gain in DFT. Band edges are those of the unstrained bulk crystals in HSE06, plus any spin–orbit shift from r²SCAN in VASP, lined up by the atoms' potentials in each slab's middle, and followed to the interface along any field there.", "check_against_measurements": {"summary": "The barriers were compared with published measurements on 249 pairs, whatever face was measured and with a pair's two barriers related by its measured gap, and were 0.45 eV off for electrons and 0.53 for holes (root mean square), with the largest misses on wide gaps. Their differences between two substrates under one metal beat predicting none, though for electrons only narrowly without the gaps of over 5 eV, but those between two metals on one substrate didn't: they were 0.44 eV off against 0.38, though 70% of those measured at 0.2 eV or more had the right sign. The works were compared with those of 62 pairs, mostly from liquid drops on ceramics or glass and then raised by 28% (the median by which the solid metals' calculated surface energies exceed their liquids' measured surface tensions), and were 0.76 J/m² too high on average, most of all on nitrides, SiC and diamond, and their differences were worse than predicting none (1.04 against 0.54 J/m²). The dipole is unchecked. Where two metals' barriers were calculated to differ by 0.65 eV or more, the measured difference was typically a third of that, so a ranking of metals is the calculation's, and may not hold in real contacts. The 25 electron barriers that were calculated at 0.6 eV or less, with 1.5 eV or more for holes, were 0.5 eV too low on average. About a fifth of the library was added after this comparison: most of its magnets, ordered alloys and semimetals, every crystal of over 24 atoms, and those with Pr, Nd or a noble gas. Eleven electron barriers with those metals, seven of them Cr's, were then 0.77 eV off, or 0.43 without Cr on BN, which was 2.2 eV too low. Three more were stopped unfinished.", "properties": {"electron barrier": {"bar": "missed, with an error in a change of substrate of 0.63 eV, against a bar of 0.40 and 1.31 for predicting no change", "least_change_taken_as_resolved": "0.65 eV"}, "hole barrier": {"bar": "missed, with an error in a change of substrate of 0.80 eV, against a bar of 0.40 and 1.71 for predicting no change", "least_change_taken_as_resolved": "0.8 eV"}}, "failed": {"a barrier's change between two metals on one substrate": "an error of 0.44 eV, against a bar of 0.40 and 0.38 for predicting no change", "work of separation": "an error in a change of 1.04 J/m², against a bar of 0.45 and 0.54 for predicting no change"}}, "known_limit": "Against measurements of liquid metals on crystals with a gap, this method's works of separation did worse than predicting no change. They are those of ideal, clean faces, and can be many times the measured ones, above all on diamond, SiC and nitrides. Our DFT code often warns that a k-mesh, which is shifted off Γ, lacks the crystal's symmetry. For 107 bulk crystals with that warning, the HSE06 gaps were within 0.1 eV of VASP's. Its effect on the slabs is untested.", "warnings": ["Nothing tests how far the two crystals would react in time, or whether this interface could be grown. Other faces, endings or oxygen contents can give very different values."], "substrate": {"formula": "CaO", "space_group": "Fm-3m", "lattice_lengths_A": [4.793, 4.793, 4.793], "face": "(100)", "cells_in_the_ending": 1, "outer_planes_before_relaxing": "CaO, CaO at 2.4 Å", "on_the_relaxed_bare_face": "each element's outermost atom lies at a depth of 0.0 Å for Ca and 0.0 Å for O", "hse06_gap_eV": 5.31, "r2scan_rvv10_gap_without_spin_orbit_coupling_eV": 4.16, "spin_orbit_coupling_included": false, "bare_ionisation_energy_eV": 5.2, "bare_electron_affinity_eV": -0.12}, "film": {"formula": "TiAl", "space_group": "P4/mmm", "lattice_lengths_A": [2.806, 2.806, 4.061], "face": "(101)", "cells_in_the_ending": 1, "outer_planes_before_relaxing": "TiAl, TiAl at 2.3 Å", "on_the_relaxed_bare_face": "each element's outermost atom lies at a depth of 0.0 Å for Al and 0.1 Å for Ti", "note": "The lattice lengths are the unstrained crystal's, and the bare levels the strained film's.", "bare_work_function_eV": 4.39}, "fit": "5 cells of TiAl(101) on 6 of CaO(100), with [1-2-1] along [01-3], in 68.9 Å² and 146 atoms; the film is strained by +1.4% and −1.9% in the plane and +0.2% along its normal", "values": {"electron_barrier_eV": 1.68, "hole_barrier_eV": 3.64, "work_of_separation_J_per_m2": 1.05, "shortest_distance_across_A": 1.89, "interface_dipole_eV": 2.83}, "standard_errors": {}, "definitions": {"electron_barrier_eV": "The substrate's conduction edge less the Fermi level.", "hole_barrier_eV": "The Fermi level less the substrate's valence edge.", "work_of_separation_J_per_m2": "The energy to part the interface into two relaxed slabs, with the film still strained.", "shortest_distance_across_A": "The shortest distance between an atom of the substrate and one of the film.", "interface_dipole_eV": "How far joining raises the film's levels against the substrate's, from where a common vacuum level puts them."}, "search": ["the learned potential PET-MAD, with D3's dispersion, relaxed 32 placings, and has a work of separation of 1.13 J/m² for this one", "CaO ends, before relaxing and in one cell of its face, in CaO, CaO at 2.4 Å", "TiAl ends, before relaxing and in one cell of its face, in TiAl, TiAl at 2.3 Å", "TiAl's (101) is (111) on the fcc-like axes that are often used for it"], "other_endings": [], "bonding": "shortest distance across 1.89 Å (Ti–O, the film's atom first); contacts within 1.17 times their covalent radii and 0.7 Å of both atoms' shortest: Ti–O 2.9 per nm² at 1.89–1.90 Å, Al–Ca 4.4 per nm² at 3.09–3.20 Å, Ti–Ca 4.4 per nm² at 3.30–3.37 Å", "structure": {"cell_A": [[3.389, 6.778, 0.0], [-6.778, 6.778, 0.0], [0.0, 0.0, 43.2]], "symbols": "Ca O Ca O Ca O Ca O Ca O Ca O Ca O Ca O Ca O Ca O Ca O Ca O Ca O Ca O Ca O Ca O Ca O Ca O Ca O Ca O Ca O Ca O Ca O Ca O Ca O Ca O Ca O Ca O Ca O Ca O Ca O Ca O Ca O Ca O Ca O Ca O Ca O Ca O Ca O Ca O Ca O Ca O Ca O Ca O Ca O Ca O Ca O Ca O Ti Al Ti Al Ti Al Ti Al Ti Al Ti Al Ti Al Ti Al Ti Al Ti Al Ti Al Ti Al Ti Al Ti Al Ti Al Ti Al Ti Al Ti Al Ti Al Ti Al Ti Al Ti Al Ti Al Ti Al Ti Al", "substrate_atoms": 96, "positions_from_the_learned_potential_A": [[-1.69, 5.08, 7.05], [-0.0, 10.16, 7.09], [0.0, 10.17, 9.42], [-1.7, 5.08, 9.43], [-1.69, 5.08, 11.81], [-3.39, 3.39, 11.81], [-3.39, 3.39, 14.21], [-1.69, 5.08, 14.21], [-1.69, 5.08, 16.6], [-3.39, 3.39, 16.6], [-3.39, 3.39, 19.0], [-1.69, 5.08, 19.0], [-1.69, 5.09, 21.36], [-3.32, 3.38, 21.46], [-0.18, 10.16, 23.85], [-1.77, 5.02, 24.33], [-1.69, 8.47, 7.05], [-3.39, 6.78, 7.09], [-3.39, 6.78, 9.42], [-1.7, 8.47, 9.43], [-1.69, 8.47, 11.81], [-3.39, 6.78, 11.81], [-3.39, 6.78, 14.21], [-1.69, 8.47, 14.21], [-1.69, 8.47, 16.6], [-3.39, 6.78, 16.6], [-3.39, 6.78, 19.0], [-1.69, 8.47, 19.0], [-1.7, 8.46, 21.4], [-3.36, 6.73, 21.39], [-3.48, 6.83, 23.82], [-1.7, 8.4, 23.66], [-1.69, 11.86, 7.05], [-3.39, 10.16, 7.09], [-3.39, 10.17, 9.42], [-1.7, 11.86, 9.43], [-1.69, 11.86, 11.81], [-3.39, 10.17, 11.81], [-3.39, 10.17, 14.21], [-1.69, 11.86, 14.21], [-5.08, 5.08, 16.6], [-3.39, 10.17, 16.6], [-3.39, 10.17, 19.0], [-1.69, 11.86, 19.0], [-1.7, 11.86, 21.36], [-3.39, 10.17, 21.38], [-3.39, 10.16, 23.84], [-5.07, 5.08, 23.59], [-5.08, 8.47, 7.05], [-3.39, 13.55, 7.09], [-3.39, 13.56, 9.42], [-5.08, 8.47, 9.43], [-5.08, 8.47, 11.81], [-6.78, 6.78, 11.81], [-6.78, 6.78, 14.21], [-5.08, 8.47, 14.21], [-5.08, 8.47, 16.6], [-6.78, 6.78, 16.6], [3.39, 6.78, 19.0], [-5.08, 8.47, 19.0], [-5.07, 8.48, 21.36], [-0.03, 0.05, 21.39], [-6.69, 6.72, 23.82], [-5.09, 8.48, 23.59], [1.7, 5.08, 7.05], [-0.0, 3.39, 7.09], [0.0, 3.39, 9.42], [1.69, 5.08, 9.43], [1.69, 5.08, 11.81], [0.0, 3.39, 11.81], [0.0, 3.39, 14.21], [1.69, 5.08, 14.21], [1.69, 5.08, 16.6], [0.0, 3.39, 16.6], [0.0, 3.39, 19.0], [1.69, 5.08, 19.0], [1.71, 5.1, 21.39], [-0.07, 3.41, 21.45], [0.2, 3.41, 23.84], [1.7, 5.16, 23.64], [1.7, 8.47, 7.05], [-0.0, 6.78, 7.09], [0.0, 6.78, 9.42], [1.69, 8.47, 9.43], [1.69, 8.47, 11.81], [0.0, 6.78, 11.81], [0.0, 6.78, 14.21], [1.69, 8.47, 14.21], [-1.69, 1.69, 16.6], [0.0, 6.78, 16.6], [0.0, 6.78, 19.0], [1.69, 8.47, 19.0], [-1.69, 1.69, 21.36], [-0.0, 6.78, 21.47], [0.01, 6.78, 23.96], [-1.61, 1.79, 24.33], [-1.41, 8.07, 36.02], [1.29, 7.38, 36.15], [-1.57, 2.15, 33.74], [-0.21, 6.91, 33.77], [0.3, 8.46, 31.45], [-1.74, 6.43, 31.45], [-1.24, 8.01, 29.21], [1.5, 7.35, 29.14], [-1.43, 1.95, 26.2], [0.0, 6.86, 26.98], [-0.73, 5.36, 36.02], [1.97, 4.66, 36.15], [2.5, 6.22, 33.74], [0.46, 4.19, 33.77], [0.97, 5.75, 31.45], [-1.06, 3.71, 31.45], [-0.54, 5.28, 29.14], [2.13, 4.61, 29.2], [2.7, 6.14, 26.99], [0.69, 4.1, 26.88], [-0.05, 2.65, 36.02], [-4.13, 8.73, 36.15], [-3.6, 10.29, 33.74], [-5.64, 8.26, 33.77], [-5.13, 9.81, 31.45], [-0.38, 1.0, 31.45], [0.13, 2.53, 29.09], [-3.96, 8.63, 29.18], [-3.39, 10.24, 27.12], [-5.4, 8.17, 26.71], [-6.15, 6.72, 36.02], [-3.45, 6.02, 36.15], [-2.92, 7.58, 33.74], [-4.96, 5.55, 33.77], [-4.45, 7.1, 31.45], [-3.09, 11.85, 31.45], [-5.94, 6.6, 29.16], [-3.23, 5.9, 29.09], [-2.66, 7.55, 26.97], [-4.71, 5.48, 26.74], [-2.09, 10.79, 36.02], [-2.77, 3.31, 36.15], [-2.25, 4.87, 33.74], [-0.89, 9.62, 33.77], [-3.77, 4.39, 31.45], [-2.42, 9.14, 31.45], [-1.91, 10.7, 29.21], [-2.53, 3.26, 29.02], [-1.89, 4.89, 26.22], [-0.67, 9.59, 26.89]], "relaxed_positions_A": [[-1.69, 5.08, 7.05], [-0.0, 10.16, 7.09], [0.0, 10.17, 9.42], [-1.7, 5.08, 9.43], [-1.69, 5.08, 11.81], [-3.39, 3.39, 11.81], [-3.39, 3.39, 14.21], [-1.69, 5.08, 14.21], [-1.69, 5.08, 16.6], [-3.39, 3.39, 16.6], [-3.39, 3.39, 19.0], [-1.69, 5.08, 19.0], [-1.7, 5.1, 21.37], [-3.32, 3.39, 21.45], [-0.19, 10.17, 23.84], [-1.75, 5.03, 24.34], [-1.69, 8.47, 7.05], [-3.39, 6.78, 7.09], [-3.39, 6.78, 9.42], [-1.7, 8.47, 9.43], [-1.69, 8.47, 11.81], [-3.39, 6.78, 11.81], [-3.39, 6.78, 14.21], [-1.69, 8.47, 14.21], [-1.69, 8.47, 16.6], [-3.39, 6.78, 16.6], [-3.39, 6.78, 19.0], [-1.69, 8.47, 19.0], [-1.71, 8.47, 21.39], [-3.36, 6.75, 21.39], [-3.47, 6.87, 23.84], [-1.69, 8.43, 23.63], [-1.69, 11.86, 7.05], [-3.39, 10.16, 7.09], [-3.39, 10.17, 9.42], [-1.7, 11.86, 9.43], [-1.69, 11.86, 11.81], [-3.39, 10.17, 11.81], [-3.39, 10.17, 14.21], [-1.69, 11.86, 14.21], [-5.08, 5.08, 16.6], [-3.39, 10.17, 16.6], [-3.39, 10.17, 19.0], [-1.69, 11.86, 19.0], [-1.7, 11.87, 21.36], [-3.39, 10.18, 21.36], [-3.39, 10.18, 23.86], [-5.07, 5.09, 23.59], [-5.08, 8.47, 7.05], [-3.39, 13.55, 7.09], [-3.39, 13.56, 9.42], [-5.08, 8.47, 9.43], [-5.08, 8.47, 11.81], [-6.78, 6.78, 11.81], [-6.78, 6.78, 14.21], [-5.08, 8.47, 14.21], [-5.08, 8.47, 16.6], [-6.78, 6.78, 16.6], [3.39, 6.78, 19.0], [-5.08, 8.47, 19.0], [-5.07, 8.48, 21.36], [-0.03, 0.05, 21.38], [-6.69, 6.71, 23.82], [-5.09, 8.49, 23.59], [1.7, 5.08, 7.05], [-0.0, 3.39, 7.09], [0.0, 3.39, 9.42], [1.69, 5.08, 9.43], [1.69, 5.08, 11.81], [0.0, 3.39, 11.81], [0.0, 3.39, 14.21], [1.69, 5.08, 14.21], [1.69, 5.08, 16.6], [0.0, 3.39, 16.6], [0.0, 3.39, 19.0], [1.69, 5.08, 19.0], [1.71, 5.1, 21.39], [-0.06, 3.41, 21.44], [0.19, 3.42, 23.82], [1.7, 5.17, 23.62], [1.7, 8.47, 7.05], [-0.0, 6.78, 7.09], [0.0, 6.78, 9.42], [1.69, 8.47, 9.43], [1.69, 8.47, 11.81], [0.0, 6.78, 11.81], [0.0, 6.78, 14.21], [1.69, 8.47, 14.21], [-1.69, 1.69, 16.6], [0.0, 6.78, 16.6], [0.0, 6.78, 19.0], [1.69, 8.47, 19.0], [-1.69, 1.7, 21.36], [0.0, 6.79, 21.44], [0.0, 6.79, 23.94], [-1.61, 1.78, 24.33], [-1.4, 8.02, 36.1], [1.3, 7.33, 36.22], [-1.56, 2.11, 33.82], [-0.21, 6.86, 33.84], [0.3, 8.41, 31.52], [-1.73, 6.38, 31.53], [-1.24, 7.96, 29.29], [1.5, 7.3, 29.19], [-1.45, 1.96, 26.21], [-0.03, 6.85, 27.03], [-0.73, 5.31, 36.1], [1.98, 4.62, 36.22], [2.51, 6.17, 33.82], [0.47, 4.14, 33.84], [0.98, 5.7, 31.52], [-1.05, 3.67, 31.53], [-0.53, 5.24, 29.19], [2.14, 4.57, 29.26], [2.66, 6.12, 27.03], [0.71, 4.08, 26.92], [-0.05, 2.6, 36.1], [-4.12, 8.68, 36.22], [-3.6, 10.24, 33.82], [-5.63, 8.21, 33.84], [-5.12, 9.76, 31.52], [-0.38, 0.95, 31.53], [0.15, 2.5, 29.15], [-3.95, 8.59, 29.25], [-3.41, 10.19, 27.16], [-5.4, 8.14, 26.77], [-6.15, 6.67, 36.1], [-3.45, 5.97, 36.22], [-2.92, 7.53, 33.82], [-4.95, 5.5, 33.84], [-4.44, 7.05, 31.52], [-3.09, 11.8, 31.53], [-5.93, 6.58, 29.21], [-3.24, 5.86, 29.17], [-2.68, 7.47, 27.05], [-4.78, 5.41, 26.79], [-2.08, 10.74, 36.1], [-2.77, 3.26, 36.22], [-2.24, 4.82, 33.82], [-0.89, 9.57, 33.84], [-3.76, 4.34, 31.52], [-2.41, 9.09, 31.53], [-1.93, 10.64, 29.3], [-2.56, 3.21, 29.09], [-1.9, 4.85, 26.22], [-0.74, 9.53, 26.92]], "largest_force_eV_per_A": 0.064}, "run_times": ["structure search with the learned potential PET-MAD and D3 (146 atoms): 244 s on 16 vCPUs (AMD EPYC).", "r²SCAN+rVV10 potentials and edges of a bulk crystal in our DFT code (2 atoms): 4 s on 16 vCPUs (AMD EPYC).", "HSE06 band edges of a bulk crystal in our DFT code (2 atoms): 9 s on 16 vCPUs (AMD EPYC).", "r²SCAN+rVV10 relaxation of a slab in our DFT code, 3 runs (50 to 146 atoms): 25 to 224 s each on 16 vCPUs (AMD EPYC).", "r²SCAN+rVV10 single point of a slab in our DFT code, 3 runs (50 to 146 atoms): 49 to 541 s each on 16 vCPUs (AMD EPYC)."]}